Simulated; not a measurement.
{"formula": "KLiCdS2", "space_group": "P3m1", "property": "band gap", "method": {"name": "HSE06, without phonons or spin–orbit coupling, but for the values that name the coupling", "program": "dft", "known_error": "In our tests on 150 semiconductors to which it gave 1 to 4 eV, HSE06 missed the measured gap by 0.3 eV on average, and was up to about 1 eV too narrow in ionic ones."}, "caution": "The crystal's structure or ground state is in some doubt; see the notes after the results.", "values": {"band_gap_eV": 2.7, "gap_type": "direct", "valence_top_at": "Γ", "conduction_bottom_at": "Γ", "least_direct_gap_eV": 2.7, "band_gap_with_spin_orbit_eV": 2.68}, "structure": {"cell": {"a": 4.193, "c": 7.648}, "sites": [["K", "1a", 0, 0, 0], ["Li", "1b", "1/3", "2/3", 0.336], ["Cd", "1c", "2/3", "1/3", 0.5939], ["S", "1b", "1/3", "2/3", 0.7133], ["S", "1c", "2/3", "1/3", 0.2671]], "relaxed_in": "r²SCAN", "starting_structure": "a guess, made by putting other elements into another crystal's structure, and relaxing or resizing it with learned potentials"}, "ground_state": {"method": "r²SCAN", "program": "dft", "energy_above_hull_meV_per_atom": 10, "band_gap_eV": 2.13, "magnetic_order": "none"}, "notes_on_the_results": {"notes": ["The gap with spin–orbit coupling is HSE06's, less the 0.02 eV that the coupling takes from the gap in r²SCAN on this structure.", "The remaining notes are on the crystal's structure and ground state.", "The crystal lies 10 meV per atom above another structure of this formula, one from our own calculations in space group P2/m."]}, "run_times": {"this_property": ["HSE06 single point with band energies (5 atoms, 108 k-points, bands at 2 k-points): 9 s on 16 vCPUs (AMD EPYC).", "r²SCAN+SOC single point with band energies (5 atoms, 108 k-points, with a search for the band edges over many further k-points): 4 s on 16 vCPUs (AMD EPYC).", "Together these used 3.5 vCPU-minutes.", "Of these, the runs added for a study of the band edges with spin–orbit coupling (methods run: r²SCAN+SOC) used 64 vCPU-seconds.", "A calculation may also rest on runs that weren't added for it."]}}